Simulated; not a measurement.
{"title": "Diffusion of Ru through TaB₂, as an interstitial", "series": ["Guests in TaB₂, between the sites", "Ru in conducting borides, oxides and phosphides, between the sites"], "method": "Plane-wave PAW DFT in our DFT code, in a neutral periodic cell of the ideal crystal, of fixed size, at 0 K, with no zero-point energy or spin–orbit coupling. The learned potentials PET-MAD-S 1.6 and PET-OMat-S 1.0 proposed starting structures, and give none of the values. r²SCAN relaxed them with quicker settings: a 2×2×2 k-mesh, a smearing of 0.2 eV, coarser grids, larger cores for a host's late metals, and plane waves that fade out around 390 eV. r²SCAN's energies are single points at those structures, on a 6×6×5 mesh (interpolated from a coarser one) with that cutoff at 450 eV and a search for lower electronic and magnetic states, and are extrapolated from a smearing of 0.1 eV to none. PBEsol, RPBE and optB86b-vdW gave single points on the coarse mesh, with spin only where r²SCAN has moments and with those structures stretched to each one's own lattice, and take r²SCAN's correction for the mesh. HSE06 did likewise at r²SCAN's lattice, for r²SCAN's lowest form and highest saddle alone, though a hybrid on so coarse a mesh is unreliable in a conductor. Tantalum has 13 valence electrons.", "search": "As the barrier was high, each potential led a search of its own. In the one that is kept, the potential found 19 forms and tried 156 paths between them. Over both, r²SCAN made 81 relaxations, screened the saddles that could matter by single points, and made 72 climbing-image elastic bands, from bent starts. No saddle's vibrations were calculated. The search lets the guest push out a host atom that stays near, but adds no other defect to the ideal crystal. This is diffusion through the perfect lattice, while in a real film grain boundaries are often much faster.", "definitions": "The migration barrier is the highest saddle of the lowest path found on which the guest can travel without end, over the defect's lowest form. The highest saddle over the guest's own element is the solution energy plus the barrier. The guest comes from hexagonal close-packed Ru. A relaxation volume is by how much the defect would swell the crystal at a fixed shape (which the bulk modulus also assumes), and directions are on the conventional cell's three axes.", "known_errors": "Interstitials' barriers in compounds haven't been checked against measurements. In tests, a final mesh 1.6 times as dense moved 9 barriers by 0.01 eV on average (0.4% of their size, and 0.03 eV at most), and 21 vacancies' formation energies by 0.03 eV on average (1.4% of their size, and 0.13 eV at most). Cells of twice the size moved 14 barriers by 0.09 eV on average (3.0% of their size, and 0.39 eV at most), and 12 vacancies' formation energies by 0.07 eV on average (2.3% of their size, and 0.29 eV at most). VASP in our DFT code's place moved 7 barriers by 0.01 eV on average (0.3% of their size, and 0.02 eV at most), and 4 vacancies' formation energies by 0.01 eV on average (0.3% of their size, and 0.02 eV at most). The search can miss a lower path or form. Of 53 routes that a test searched again, twice as hard and with other potentials, 4 ended with a saddle or a resting form over 0.1 eV lower, and 2 with one that much higher, by up to 23% of the barrier. ", "host": {"name": "TaB₂", "structure": "AlB₂ type", "space_group": "P6/mmm (191)", "r²SCAN lattice constants, Å": [3.09, 3.09, 3.304], "r²SCAN bulk modulus, GPa": 315, "supercell": "192 sites, at least 12.36 Å from their images", "formation energy, eV per atom": {"r²SCAN": -0.68, "PBEsol": -0.71, "RPBE": -0.63, "optB86b-vdW": -0.66}, "r²SCAN mean Bader charges, e": {"Ta": 1.52, "B": -0.76}}, "values": {"migration barrier, eV": {"r²SCAN": 4.01, "PBEsol": 3.83, "RPBE": 3.91, "optB86b-vdW": 3.79, "HSE06": 4.23}, "solution energy, eV": {"r²SCAN": 6.21, "PBEsol": 6.52, "RPBE": 5.91, "optB86b-vdW": 6.21}, "highest saddle over the guest's own element, eV": {"r²SCAN": 10.22, "PBEsol": 10.35, "RPBE": 9.82, "optB86b-vdW": 10.0}, "directions": "That barrier is for travel within the (0 0 1) plane or any equivalent.", "migration barrier in all three dimensions (an upper bound), eV": {"r²SCAN": 4.2, "PBEsol": 4.04, "RPBE": 4.07, "optB86b-vdW": 3.99}, "with the guest never resting on a host atom's site": {"lowest such form over the lowest of all, eV": {"r²SCAN": 3.82, "PBEsol": 3.64, "RPBE": 3.71, "optB86b-vdW": 3.61}, "migration barrier from that form, eV": {"r²SCAN": 0.19, "PBEsol": 0.19, "RPBE": 0.2, "optB86b-vdW": 0.19}}, "agreement": "r²SCAN, PBEsol, RPBE and optB86b-vdW put the migration barrier from 3.79 to 4.01 eV, a spread of 5% of r²SCAN's value."}, "rates": {"about": "Each is log₁₀ of a rate in s⁻¹, as ν exp(−E/kT) with that functional's energy. ν is 2 THz, the frequency in a sine-shaped well of the limiting hop's r²SCAN height, length and mass. That leaves out the entropy and the number of equivalent hops, which can add two or more decades, and an error of 0.1 eV is 0.75 decades at 400 °C.", "one interstitial's passages over the highest saddle": {"100 °C": {"r²SCAN": -41.8, "PBEsol": -39.4, "RPBE": -40.6, "optB86b-vdW": -38.9}, "400 °C": {"r²SCAN": -17.7, "PBEsol": -16.4, "RPBE": -17.0, "optB86b-vdW": -16.1}, "800 °C": {"r²SCAN": -6.5, "PBEsol": -5.7, "RPBE": -6.1, "optB86b-vdW": -5.5}}}, "the lowest form, in r²SCAN": {"form": "The guest is on a site of B, 0.05 Å from its centre. Empty or shared site: B (1.7 Å from the guest). An atom of B (2.0 Å from the guest) lies off the sites, 1.54 Å from an atom of B. An atom of B (2.0 Å from the guest) lies off the sites, 1.54 Å from an atom of B.", "guest's nearest atoms' distances, Å": {"B": [1.98, 1.98, 2.03, 2.03]}, "guest's moment, μB": 0.0, "relaxation volume, Å³": 24.6, "atoms around the guest (x y z from it, Å)": "B 1.68 1.05 0.00; B -1.68 1.05 0.00; B 0.00 -1.87 0.77; B 0.00 -1.87 -0.77; Ta 0.00 1.91 -1.80; Ta 0.00 1.91 1.80; Ta -1.64 -0.86 1.88; Ta 1.64 -0.86 1.88; Ta 1.64 -0.86 -1.88; Ta -1.64 -0.86 -1.88; B -1.43 -2.60 0.00; B 1.43 -2.60 0.00; B 3.10 0.06 0.00; B -3.10 0.06 0.00; B 1.56 2.76 0.00; B -1.56 2.76 0.00; B 0.00 0.05 -3.36; B 0.00 0.05 3.36; B 3.03 -1.72 0.00; B -3.03 -1.72 0.00"}, "the highest saddle, in r²SCAN": {"on a hop in which": "the guest moves 1.59 Å", "guest's nearest atoms' distances, Å": {"B": [2.04, 2.04, 2.17, 2.18, 2.5, 2.5], "Ta": [2.12, 2.34, 2.55]}, "guest's Bader charge, e": -0.59, "guest's Bader volume, Å³": 12.8, "guest's moment, μB": 0.0, "relaxation volume, Å³": 26.0, "atoms around the guest (x y z from it, Å)": "B -0.37 0.60 -1.91; B -0.37 0.60 1.91; Ta 2.06 -0.47 0.00; B -0.36 -1.23 -1.76; B -0.36 -1.23 1.76; Ta -2.30 -0.43 0.00; B 1.22 1.41 -1.66; B 1.22 1.41 1.66; Ta -0.35 2.53 0.00; B -1.91 1.46 -1.71; B -1.91 1.46 1.71; B 1.26 -2.10 -1.71; B 1.26 -2.10 1.71; Ta -0.31 -2.98 0.00; B -1.90 -2.12 -1.70; B -1.90 -2.12 1.70; B 2.84 0.57 -1.79; B 2.84 0.57 1.79"}, "path": {"about": "Energies here are r²SCAN's with the quicker settings, over form A, which is the lowest with the final ones. These hops can be repeated without end, and each round advances the guest by 1.55 Å along [0 1 0] on average.", "forms": {"A": {"energy, eV": 0.0, "form": "The guest is on a site of B, 0.05 Å from its centre. Empty or shared site: B (1.7 Å from the guest). An atom of B (2.0 Å from the guest) lies off the sites, 1.54 Å from an atom of B. An atom of B (2.0 Å from the guest) lies off the sites, 1.54 Å from an atom of B."}, "B": {"energy, eV": 3.75, "form": "The guest lies off the sites, 1.52 Å from the nearest."}}, "hops": [{"from": "B", "to": "B", "in which": "the guest moves 1.59 Å", "top, eV": 3.96}]}, "notes_on_the_results": {"doubts": ["In r²SCAN this ideal crystal would gain by forming vacancies at any chemical potentials, so a real one probably differs from it, and nothing is given for an equilibrium."]}, "run_times": ["r²SCAN relaxation of the perfect supercell, in our DFT code (192 atoms): 106 s on 16 vCPUs (AMD EPYC).", "r²SCAN single points at the full cutoff, on the fine mesh with a search for lower electronic states, and on the coarse mesh, in our DFT code (192 atoms): 583 s on 16 vCPUs (AMD EPYC).", "single points in PBEsol, RPBE, optB86b-vdW, in our DFT code (192 atoms): 155 s on 8 vCPUs (AMD EPYC).", "relaxations of a reference crystal or molecule in each functional, in our DFT code, 8 runs (1 to 36 atoms): 5 to 37 s each on 8 vCPUs (AMD EPYC).", "a search for forms and paths with the learned potential PET-OMat-S 1.0, which only proposes structures (193 atoms): 2,890 s on 8 vCPUs (Intel Xeon).", "a stretch of the search for the lowest path, which is many r²SCAN relaxations and elastic bands, in our DFT code, 23 runs (193 atoms): 2,066 to 7,182 s each on 16 vCPUs (AMD EPYC, Intel Xeon).", "a search for forms and paths with the learned potential PET-MAD-S 1.6, which only proposes structures (193 atoms): 13,345 s on 8 vCPUs (AMD EPYC).", "a stretch of the search for the lowest path, which is many r²SCAN relaxations and elastic bands, in our DFT code (193 atoms): 107 s on one H100.", "r²SCAN single points at the full cutoff, on the fine mesh with a search for lower electronic states, and on the coarse mesh, in our DFT code, 4 runs (193 atoms): 35 to 38 s each on one H100.", "single points in PBEsol, RPBE, optB86b-vdW, in our DFT code (193 atoms): 30 s on one H100.", "single points in HSE06, in our DFT code (193 atoms): 73 s on one H100."]}